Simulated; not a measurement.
{"material": "I4/m CsAgO(100) on Pmc2₁ AlGaN₂(010) [wurtzite (10-10)]", "family": "junctions of semiconductors and insulators", "design": {"substrate": "AlGaN2", "film": "CsAgO", "fit": 1}, "method": "One abrupt interface between two stoichiometric slabs in vacuum, at 0 K, with the film strained to the substrate. Indices are on the axes of each space group's standard setting. Each crystal was relaxed beforehand in r²SCAN+rVV10 in VASP. The learned potential PET-MAD ranked its faces and endings, and with D3 chose the arrangement, and but for magnetic metals and some other magnets set the film's thinning and inner displacements and each slab's far face, which DFT holds as they are. r²SCAN+rVV10 in our DFT code (PAW, 480 eV, dipole correction) relaxed up to 6 Å on each side of the interface, and the same atoms of each slab alone, for up to three pairs of endings. The values are those of the pair with the highest work of separation less the cost of its two cuts, which is the potential's less what the bare slabs gain in DFT. Band edges are those of the unstrained bulk crystals in HSE06, plus any spin–orbit shift from r²SCAN in VASP, lined up by the atoms' potentials in each slab's middle, and followed to the interface along any field there.", "check_against_measurements": {"summary": "The valence offsets were compared with published measurements on 103 pairs, whatever face was measured, and the conduction offsets on 40, many of them derived from measured gaps. They were 0.91 and 0.93 eV off (root mean square). Half of the valence offsets were within 0.38 eV, but 19 missed by over 1 eV, and the worst by 3.9 eV. Sorted afterwards, those with a face that is said to be made neutral by a partly filled plane, or with a warning of a field, did no better than predicting no change, and those with a gap of over 6 eV were about 1.2 eV off. The work and the dipole are unchecked. About a fifth of the library was added after this comparison: most of its magnets, ordered alloys and semimetals, every crystal of over 24 atoms, and those with Pr, Nd or a noble gas.", "properties": {"valence offset": {"bar": "missed, with a mean error in a change of 0.92 eV, against a bar of 0.35 and 1.76 for predicting no change", "least_change_taken_as_resolved": "0.95 eV"}, "conduction offset": {"bar": "missed, with a mean error in a change of 0.70 eV, against a bar of 0.35 and 1.42 for predicting no change", "least_change_taken_as_resolved": "0.95 eV"}}}, "known_limit": "Our DFT code often warns that a k-mesh, which is shifted off Γ, lacks the crystal's symmetry. For 107 bulk crystals with that warning, the HSE06 gaps were within 0.1 eV of VASP's. Its effect on the slabs is untested.", "warnings": ["Under this face, AlGaN₂'s ordered cell has planes with unlike shares of Ga and Al, where a random alloy's are alike. So its bare levels and the values belong to this ordering and ending, and needn't be the alloy's.", "AlGaN₂ is a small ordered cell, which stands for a crystal whose mixed atoms are usually disordered. Its gap and band edges may differ from a random one's by a few tenths of an eV.", "Nothing tests how far the two crystals would react in time, or whether this interface could be grown. Other faces, endings or oxygen contents can give very different values."], "caution": "Some of these results are doubtful; see the notes after them.", "substrate": {"formula": "AlGaN2", "space_group": "Pmc2_1", "lattice_lengths_A": [3.141, 5.435, 5.088], "face": "(010)", "cells_in_the_ending": 1, "outer_planes_before_relaxing": "GaN, AlN at 0.9 Å, AlN at 2.7 Å", "on_the_relaxed_bare_face": "each element's outermost atom lies at a depth of 0.0 Å for N, 0.2 Å for Ga and 0.8 Å for Al", "hse06_gap_eV": 4.39, "r2scan_rvv10_gap_without_spin_orbit_coupling_eV": 3.55, "spin_orbit_coupling_included": true, "bare_ionisation_energy_eV": 6.84, "bare_electron_affinity_eV": 2.45}, "film": {"formula": "CsAgO", "space_group": "I4/m", "lattice_lengths_A": [10.12, 10.12, 6.149], "face": "(100)", "cells_in_the_ending": 1, "outer_planes_before_relaxing": "CsO, Ag₂ at 1.6 Å", "on_the_relaxed_bare_face": "each element's outermost atom lies at a depth of 0.0 Å for Cs, 0.4 Å for O and 1.8 Å for Ag", "note": "The lattice lengths are the unstrained crystal's, and the bare levels the strained film's.", "hse06_gap_eV": 2.73, "r2scan_rvv10_gap_without_spin_orbit_coupling_eV": 1.8, "spin_orbit_coupling_included": true, "bare_ionisation_energy_eV": 3.8, "bare_electron_affinity_eV": 1.06}, "fit": "1 cell of CsAgO(100) on 4 of AlGaN₂(010), with [001] along [100], in 63.9 Å² and 176 atoms; the film is strained by +2.2% and +0.5% in the plane and −0.7% along its normal", "values": {"valence_offset_eV": 1.28, "conduction_offset_eV": -0.38, "work_of_separation_J_per_m2": 0.92, "shortest_distance_across_A": 1.82, "interface_dipole_eV": -1.77, "alignment": "straddling (type I), with the lower conduction edge in CsAgO and the higher valence edge in CsAgO"}, "standard_errors": {}, "definitions": {"valence_offset_eV": "The film's valence edge less the substrate's.", "conduction_offset_eV": "The film's conduction edge less the substrate's.", "work_of_separation_J_per_m2": "The energy to part the interface into two relaxed slabs, with the film still strained.", "shortest_distance_across_A": "The shortest distance between an atom of the substrate and one of the film.", "interface_dipole_eV": "How far joining raises the film's levels against the substrate's, from where a common vacuum level puts them."}, "search": ["the learned potential PET-MAD, with D3's dispersion, relaxed 32 placings, and has a work of separation of 0.97 J/m² for this one", "AlGaN₂ ends, before relaxing and in one cell of its face, in GaN, AlN at 0.9 Å, AlN at 2.7 Å", "CsAgO ends, before relaxing and in one cell of its face, in CsO, Ag₂ at 1.6 Å", "AlGaN₂'s indices are on its ordered cell's axes, and its (010) is the (10-10) face of its parent wurtzite"], "other_endings": [], "bonding": "shortest distance across 1.82 Å (O–Ga, the film's atom first); contacts within 1.17 times their covalent radii and 0.7 Å of both atoms' shortest: O–Ga 1.6 per nm² at 1.82 Å, Ag–N 1.6 per nm² at 2.15 Å, Ag–Ga 1.6 per nm² at 2.65 Å, Cs–N 4.7 per nm² at 3.17–3.27 Å, Cs–Al 3.1 per nm² at 3.70–3.76 Å, Cs–Ga 1.6 per nm² at 3.71 Å", "structure": {"cell_A": [[6.283, 0.0, 0.0], [0.0, 10.175, 0.0], [0.0, 0.0, 56.0]], "symbols": "Ga N Al N N Al N Ga Ga N Al N N Al N Ga Ga N Al N N Al N Ga Ga N Al N N Al N Ga Ga N Al N N Al N Ga Ga N Al N N Al N Ga Ga N Al N N Al N Ga Ga N Al N N Al N Ga Ga N Al N N Al N Ga Ga N Al N N Al N Ga Ga N Al N N Al N Ga Ga N Al N N Al N Ga Ga N Al N N Al N Ga Ga N Al N N Al N Ga Ga N Al N N Al N Ga Ga N Al N N Al N Ga Cs O Ag Ag O Cs Cs O Ag Ag Cs O O Cs Ag Ag O Cs Cs O Ag Ag Cs O O Cs Ag Ag O Cs Cs O Ag Ag Cs O O Cs Ag Ag O Cs Cs O Ag Ag O Cs", "substrate_atoms": 128, "positions_from_the_learned_potential_A": [[6.28, 0.17, 7.07], [0.0, 1.96, 6.86], [1.57, 2.53, 7.62], [1.57, 4.42, 7.73], [1.57, 1.89, 9.46], [1.57, 0.01, 9.54], [6.28, 4.5, 10.37], [6.28, 2.53, 10.39], [0.0, 0.0, 12.23], [0.0, 1.96, 12.26], [1.57, 2.54, 13.13], [1.57, 4.43, 13.17], [1.57, 1.89, 14.89], [1.57, 0.0, 14.93], [0.0, 4.51, 15.8], [0.0, 2.55, 15.83], [0.0, 0.0, 17.66], [0.0, 1.96, 17.69], [1.57, 2.54, 18.56], [1.57, 4.43, 18.6], [1.57, 1.89, 20.33], [1.57, 0.0, 20.37], [0.0, 4.51, 21.24], [0.0, 2.55, 21.27], [0.0, 10.16, 23.1], [0.0, 1.95, 23.12], [1.57, 2.56, 23.94], [1.57, 4.44, 24.05], [1.59, 1.88, 25.74], [1.55, 10.15, 25.87], [0.01, 4.48, 26.68], [0.01, 2.62, 26.43], [6.28, 5.26, 7.07], [0.0, 7.05, 6.86], [1.57, 7.62, 7.62], [1.57, 9.51, 7.73], [1.57, 6.98, 9.46], [1.57, 5.1, 9.54], [6.28, 9.59, 10.37], [6.28, 7.62, 10.39], [0.0, 5.09, 12.23], [0.0, 7.05, 12.26], [1.57, 7.63, 13.13], [1.57, 9.52, 13.17], [1.57, 6.98, 14.89], [1.57, 5.09, 14.93], [0.0, 9.6, 15.8], [0.0, 7.63, 15.83], [0.0, 5.09, 17.66], [0.0, 7.05, 17.69], [1.57, 7.63, 18.56], [1.57, 9.52, 18.6], [1.57, 6.98, 20.33], [1.57, 5.09, 20.37], [0.0, 9.6, 21.24], [0.0, 7.63, 21.27], [0.0, 5.08, 23.1], [6.28, 7.04, 23.12], [1.55, 7.64, 23.98], [1.57, 9.53, 24.03], [1.54, 6.99, 25.78], [1.59, 5.12, 25.86], [6.27, 9.64, 26.63], [6.26, 7.75, 26.76], [3.14, 0.17, 7.07], [3.14, 1.96, 6.86], [4.71, 2.53, 7.62], [4.71, 4.42, 7.73], [4.71, 1.89, 9.46], [4.71, 0.01, 9.54], [3.14, 4.5, 10.37], [3.14, 2.53, 10.39], [3.14, 0.0, 12.23], [3.14, 1.96, 12.26], [4.71, 2.54, 13.13], [4.71, 4.43, 13.17], [4.71, 1.89, 14.89], [4.71, 0.0, 14.93], [3.14, 4.51, 15.8], [3.14, 2.55, 15.83], [3.14, 0.0, 17.66], [3.14, 1.96, 17.69], [4.71, 2.54, 18.56], [4.71, 4.43, 18.6], [4.71, 1.89, 20.33], [4.71, 0.0, 20.37], [3.14, 4.51, 21.24], [3.14, 2.55, 21.27], [3.14, 10.16, 23.09], [3.14, 1.96, 23.12], [4.72, 2.56, 23.94], [4.72, 4.44, 24.05], [4.7, 1.88, 25.75], [4.73, 10.15, 25.81], [3.15, 4.52, 26.69], [3.14, 2.72, 26.39], [3.14, 5.26, 7.07], [3.14, 7.05, 6.86], [4.71, 7.62, 7.62], [4.71, 9.51, 7.73], [4.71, 6.98, 9.46], [4.71, 5.1, 9.54], [3.14, 9.59, 10.37], [3.14, 7.62, 10.39], [3.14, 5.09, 12.23], [3.14, 7.05, 12.26], [4.71, 7.63, 13.13], [4.71, 9.52, 13.17], [4.71, 6.98, 14.89], [4.71, 5.09, 14.93], [3.14, 9.6, 15.8], [3.14, 7.63, 15.83], [3.14, 5.09, 17.66], [3.14, 7.05, 17.69], [4.71, 7.63, 18.56], [4.71, 9.52, 18.6], [4.71, 6.98, 20.33], [4.71, 5.09, 20.37], [3.14, 9.6, 21.24], [3.14, 7.63, 21.27], [3.14, 5.09, 23.11], [3.13, 7.05, 23.14], [4.73, 7.64, 23.97], [4.7, 9.53, 24.01], [4.72, 6.98, 25.76], [4.72, 5.11, 25.86], [3.15, 9.61, 26.65], [3.13, 7.8, 26.36], [1.65, 0.72, 49.14], [4.79, 0.74, 48.71], [4.79, 9.44, 47.3], [4.79, 2.2, 47.31], [4.78, 8.03, 45.84], [1.65, 7.79, 45.86], [1.66, 3.83, 45.86], [4.8, 3.61, 45.83], [4.79, 9.46, 44.39], [4.8, 2.18, 44.39], [4.8, 5.82, 44.02], [1.65, 5.82, 43.76], [4.79, 0.73, 42.95], [1.65, 0.73, 42.85], [1.66, 4.36, 42.3], [1.65, 7.28, 42.3], [1.66, 2.91, 40.86], [4.8, 2.73, 40.86], [4.79, 8.9, 40.85], [1.65, 8.72, 40.85], [1.65, 4.36, 39.42], [1.66, 7.27, 39.41], [1.65, 0.73, 38.87], [4.8, 0.73, 38.71], [1.66, 5.81, 37.97], [4.8, 5.81, 37.82], [4.8, 9.44, 37.28], [4.8, 2.19, 37.28], [4.8, 7.99, 35.83], [1.66, 7.82, 35.84], [1.65, 3.81, 35.83], [4.79, 3.64, 35.83], [4.8, 9.45, 34.39], [4.8, 2.18, 34.39], [4.86, 5.86, 33.88], [1.61, 5.67, 33.64], [4.77, 0.74, 32.96], [1.52, 0.58, 32.3], [1.3, 4.43, 32.03], [2.08, 7.15, 32.31], [1.0, 3.13, 30.5], [4.42, 2.67, 31.07], [4.68, 9.67, 29.4], [2.68, 8.46, 30.9], [0.54, 3.97, 28.69], [1.23, 7.82, 29.65], [6.02, 7.16, 28.47], [3.87, 5.8, 29.4]], "relaxed_positions_A": [[6.28, 0.17, 7.07], [0.0, 1.96, 6.86], [1.57, 2.53, 7.62], [1.57, 4.42, 7.73], [1.57, 1.89, 9.46], [1.57, 0.01, 9.54], [6.28, 4.5, 10.37], [6.28, 2.53, 10.39], [0.0, 0.0, 12.23], [0.0, 1.96, 12.26], [1.57, 2.54, 13.13], [1.57, 4.43, 13.17], [1.57, 1.89, 14.89], [1.57, 0.0, 14.93], [0.0, 4.51, 15.8], [0.0, 2.55, 15.83], [0.0, 0.0, 17.66], [0.0, 1.96, 17.69], [1.57, 2.54, 18.56], [1.57, 4.43, 18.6], [1.57, 1.89, 20.33], [1.57, 0.0, 20.37], [0.0, 4.51, 21.24], [0.0, 2.55, 21.27], [0.0, 10.16, 23.11], [0.0, 1.96, 23.12], [1.57, 2.56, 23.94], [1.58, 4.44, 24.05], [1.59, 1.87, 25.74], [1.56, 10.14, 25.87], [0.02, 4.45, 26.67], [0.01, 2.59, 26.46], [6.28, 5.26, 7.07], [0.0, 7.05, 6.86], [1.57, 7.62, 7.62], [1.57, 9.51, 7.73], [1.57, 6.98, 9.46], [1.57, 5.1, 9.54], [6.28, 9.59, 10.37], [6.28, 7.62, 10.39], [0.0, 5.09, 12.23], [0.0, 7.05, 12.26], [1.57, 7.63, 13.13], [1.57, 9.52, 13.17], [1.57, 6.98, 14.89], [1.57, 5.09, 14.93], [0.0, 9.6, 15.8], [0.0, 7.63, 15.83], [0.0, 5.09, 17.66], [0.0, 7.05, 17.69], [1.57, 7.63, 18.56], [1.57, 9.52, 18.6], [1.57, 6.98, 20.33], [1.57, 5.09, 20.37], [0.0, 9.6, 21.24], [0.0, 7.63, 21.27], [0.01, 5.09, 23.11], [6.28, 7.04, 23.12], [1.55, 7.64, 23.99], [1.57, 9.53, 24.03], [1.54, 6.98, 25.79], [1.59, 5.1, 25.88], [6.27, 9.63, 26.63], [6.26, 7.75, 26.76], [3.14, 0.17, 7.07], [3.14, 1.96, 6.86], [4.71, 2.53, 7.62], [4.71, 4.42, 7.73], [4.71, 1.89, 9.46], [4.71, 0.01, 9.54], [3.14, 4.5, 10.37], [3.14, 2.53, 10.39], [3.14, 0.0, 12.23], [3.14, 1.96, 12.26], [4.71, 2.54, 13.13], [4.71, 4.43, 13.17], [4.71, 1.89, 14.89], [4.71, 0.0, 14.93], [3.14, 4.51, 15.8], [3.14, 2.55, 15.83], [3.14, 0.0, 17.66], [3.14, 1.96, 17.69], [4.71, 2.54, 18.56], [4.71, 4.43, 18.6], [4.71, 1.89, 20.33], [4.71, 0.0, 20.37], [3.14, 4.51, 21.24], [3.14, 2.55, 21.27], [3.14, 10.16, 23.1], [3.15, 1.96, 23.12], [4.72, 2.56, 23.94], [4.72, 4.44, 24.06], [4.7, 1.87, 25.75], [4.73, 10.14, 25.83], [3.15, 4.5, 26.7], [3.14, 2.7, 26.41], [3.14, 5.26, 7.07], [3.14, 7.05, 6.86], [4.71, 7.62, 7.62], [4.71, 9.51, 7.73], [4.71, 6.98, 9.46], [4.71, 5.1, 9.54], [3.14, 9.59, 10.37], [3.14, 7.62, 10.39], [3.14, 5.09, 12.23], [3.14, 7.05, 12.26], [4.71, 7.63, 13.13], [4.71, 9.52, 13.17], [4.71, 6.98, 14.89], [4.71, 5.09, 14.93], [3.14, 9.6, 15.8], [3.14, 7.63, 15.83], [3.14, 5.09, 17.66], [3.14, 7.05, 17.69], [4.71, 7.63, 18.56], [4.71, 9.52, 18.6], [4.71, 6.98, 20.33], [4.71, 5.09, 20.37], [3.14, 9.6, 21.24], [3.14, 7.63, 21.27], [3.15, 5.09, 23.11], [3.14, 7.05, 23.13], [4.72, 7.64, 23.98], [4.71, 9.52, 24.01], [4.71, 6.97, 25.77], [4.72, 5.1, 25.88], [3.15, 9.6, 26.65], [3.13, 7.79, 26.4], [1.62, 0.69, 49.06], [4.76, 0.71, 48.63], [4.76, 9.42, 47.22], [4.76, 2.18, 47.23], [4.75, 8.0, 45.76], [1.62, 7.77, 45.78], [1.62, 3.8, 45.78], [4.77, 3.58, 45.75], [4.75, 9.43, 44.31], [4.76, 2.15, 44.31], [4.76, 5.79, 43.94], [1.62, 5.79, 43.68], [4.75, 0.7, 42.87], [1.62, 0.7, 42.77], [1.62, 4.33, 42.22], [1.62, 7.25, 42.22], [1.62, 2.88, 40.78], [4.76, 2.71, 40.78], [4.76, 8.88, 40.77], [1.62, 8.7, 40.77], [1.62, 4.34, 39.34], [1.62, 7.25, 39.33], [1.62, 0.71, 38.79], [4.76, 0.71, 38.63], [1.62, 5.79, 37.89], [4.76, 5.79, 37.74], [4.76, 9.42, 37.2], [4.76, 2.17, 37.19], [4.77, 7.97, 35.75], [1.62, 7.79, 35.76], [1.62, 3.79, 35.75], [4.76, 3.61, 35.75], [4.76, 9.42, 34.31], [4.76, 2.16, 34.3], [4.82, 5.84, 33.83], [1.55, 5.65, 33.59], [4.75, 0.71, 32.87], [1.52, 0.56, 32.3], [1.28, 4.4, 31.98], [2.03, 7.12, 32.26], [1.03, 3.07, 30.47], [4.39, 2.71, 31.05], [4.71, 9.69, 29.5], [2.68, 8.45, 30.87], [0.55, 3.92, 28.68], [1.22, 7.81, 29.63], [5.99, 7.16, 28.46], [3.89, 5.85, 29.47]], "largest_force_eV_per_A": 0.07}, "notes_on_the_results": {"warnings": ["The joined cell has rearranged, moving an atom of O in CsAgO by 2.4 Å, and another search could end elsewhere.", "The crystals have begun to react or mix, and the values include that. These atoms have lost at least half of their shortest bonds to their own crystal, and are bonded to the other: 1 Ag of CsAgO (from O to N) and 1 O of CsAgO (from Ag to Ga)."]}, "run_times": ["structure search with the learned potential PET-MAD and D3 (176 atoms): 461 s on 16 vCPUs (AMD EPYC).", "r²SCAN+rVV10 potentials and edges of a bulk crystal in our DFT code, 2 runs (8 to 12 atoms): 5 to 8 s each on 16 vCPUs (AMD EPYC).", "HSE06 band edges of a bulk crystal in our DFT code, 2 runs (8 to 12 atoms): 7 to 19 s each on 16 vCPUs (AMD EPYC).", "r²SCAN+rVV10 relaxation of a slab in our DFT code, 3 runs (48 to 176 atoms): 72 to 955 s each on 16 vCPUs (Intel Xeon).", "r²SCAN+rVV10 single point of a slab in our DFT code, 3 runs (48 to 176 atoms): 49 to 194 s each on 16 vCPUs (Intel Xeon)."]}